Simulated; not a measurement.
{"property": "local vibrational modes of a defect", "host": "zinc-blende GaSb", "formula": "GaSb", "defect": "a vacancy of Ga paired with an interstitial H", "symbol": "v_Ga–H_i", "charge": "-2", "space_group_of_the_host": "F-43m", "series": ["Local modes of an interstitial H paired with another defect, in zinc-blende GaSb", "Local modes of v_Ga–H_i in zinc-blende GaSb, by charge", "Local modes of v_Ga–H_i(-2) across hosts"], "method": "Every value is calculated by DFT, and not measured, in the plane-wave PAW program VASP 6.6.1, and is in the meta-GGA r²SCAN unless it's under another method's name. The cell has 64 sites, on the lattice of r²SCAN in our DFT code, with a shifted 2×2×2 k-mesh, a cutoff of 500 eV and the PAW files Ga_d_GW, H_GW and Sb_GW. Its charge has a uniform background, and its forces no correction for that. Each run began with a rough one in PBEsol, from neutral atoms, whose mismatch in charge can set off a BRMIX warning there. The form and spin that it starts from were the lowest at this charge in HSE06, in a search of many sites, shapes and spins in our DFT code, on an earlier build, in which this charge is stable for some Fermi levels. That leaves out states whose carrier spreads into the host's bands. Such a search misses a lower form in about 4% of cases. r²SCAN relaxed that start, and moved the light atom (H#1) by ±0.02 Å along three axes. The other force constants began as the perfect supercell's in r²SCAN, with guessed springs for new bonds. Those that a local mode needs were then calculated, by further moves along it, until at least 95% of it lay along calculated moves. That analysis is by our own code. To compare methods, r²SCAN, the screened hybrid HSE06 and the GGAs PBEsol and RPBE were each set to relax the defect in a cell of 64 sites with one k-point, and to move it there along the highest of those modes, up to three (only the highest of a degenerate set), allowing for a small change in their shape. All keep that one lattice. Each method's own would change its values. A stretch's anharmonic levels solve Schrödinger's equation on r²SCAN's curve along that mode alone. That leaves out its coupling to bends, rotation and the neighbours' own motion, which matters most for H between two atoms or in a strong hydrogen bond. There is no dispersion term, spin–orbit coupling, temperature or zero-point expansion of the lattice.", "lab_check": "For modes of H, r²SCAN passed a check against 43 measured lines, mostly stretches, in Si, Ge, III–V and II–VI compounds and oxides. Taking the anharmonic fundamental where one is given, it was 3.3% off on average and 12% at worst, and its changes between defects in one host were 15% off, with the right sign in all 61 that were over 3%. Ten of those stretches have only a harmonic value, which was 5% too high on average. With the same anharmonic shifts, HSE06 was about 4% off (mostly too high), PBEsol 6% (mostly too low) and RPBE 3%. Over both H and heavier atoms, 45 isotope shifts were 4.6% off. Most of the measured lines were read in abstracts, reviews and tables, and no mode in a gap of the host's bands was among them.", "known_error": "No larger cell was tried in this host. In silicon, a cell of this size with this k-mesh mostly gave wavenumbers up to 3% lower than one of 216 sites, and another structure for H beside Pt or Ag. Harder PAW files at 950 eV changed 115 defects' modes by 0.5% on average and 7% at most. Moving every atom changed three defects' by at most 0.2%. A mode near a band's edge can count as local in one cell and not in another, and one can be missed if it's weakly localised, above all in a gap, or if it lies mostly on a displaced neighbour. Under 1,000 cm⁻¹ HSE06's values, which come from its forces, are now and then rough. ", "definitions": "A local mode here lies outside the perfect crystal's phonon bands (over 1% above their top, or in a gap and 2.5% clear of them), and has at least 30% of its kinetic energy on the light atoms and their neighbours. The defect's other atoms may have modes of their own, which are given apart, and only where they were calculated and lie over 2% above the bands. The point group is that of the atoms within about 3 Å of the defect, to 0.05 Å. Modes that it makes degenerate are given as one, at their mean, since the cell's shape and its k-points can split them, and can lower the point group too. Wavenumbers are harmonic unless they're called anharmonic, and are for each element's commonest isotope. Whether a mode shows in infrared absorption or Raman scattering isn't calculated. A light atom's force constants and own wavenumbers are with every other atom held, along its three principal axes, and aren't lines of a spectrum. Its quartiles are those of the wavenumbers among which its kinetic energy along that axis is shared once all atoms move. Inside the host's bands these are rough, since they rest mostly on the perfect crystal's force constants, and are no sharp lines. A small v is a vacancy.", "structure_in_r²SCAN": {"shape": "One H lies between the sites, with 1 Sb at 1.71 Å. A 4-fold site of Ga is empty, 1.18 Å from the H.", "point_group": "C3v", "atoms_Å": {"H#1": "0.000 0.000 0.000", "Sb#2": "0.994 0.970 0.992"}, "largest_force_left_eV/Å": 0.007}, "electrons_in_r²SCAN": {"net_spin_μB": 0, "least_gap_within_one_spin_at_the_k_point_eV": 0.82, "energies_of_other_net_spins_above_it_unrelaxed_with_64_sites_and_one_k_point_eV": {"2 μB": 0.85}}, "top_of_the_host's_phonon_bands_in_r²SCAN": "232 cm⁻¹, from the force constants of a perfect cell of 216 sites. Those lack the long-range field of the longest longitudinal optical waves, which may lie higher, or in a gap. Without that field a gap among the optical bands can also close, and a mode in it then isn't listed.", "local_modes": [{"r²SCAN_wavenumber_cm⁻¹": 1913, "degeneracy": 1, "lies": "724% above the host's phonon bands", "motion": "It mainly stretches Sb#2–H#1.", "shares_of_its_kinetic_energy": {"H#1": 0.99}, "moves_for_a_longest_of_1": {"H#1": "-0.58 -0.57 -0.58"}, "changes_of_bonds_with_those_moves": {"H#1–Sb#2": 1.01}, "direction_of_H#1's_move": "0° from a ⟨111⟩ direction", "isotopes_in_r²SCAN": [{"change": "D in place of H at H#1", "wavenumber_cm⁻¹": 1359, "shift_cm⁻¹": -554.6, "ratio_of_H's_to_D's": 1.408}], "anharmonic_in_r²SCAN": {"fundamental_cm⁻¹": 1817, "change_from_the_harmonic_%": -5.1, "first_overtone_cm⁻¹": 3531, "fundamental_with_D_cm⁻¹": 1310, "ratio_of_H's_to_D's": 1.386, "change_in_Sb#2–H#1_in_Å_and_energy_in_eV": ["-0.338 1.353", "-0.169 0.254", "0.000 0.000", "0.169 0.146", "0.338 0.448", "0.507 0.770", "0.676 1.039"]}, "by_method_with_64_sites_and_one_k_point_cm⁻¹": {"r²SCAN": 1869, "HSE06": 1893, "PBEsol": 1714, "RPBE": 1754}, "methods'_range_as_%_of_their_mean": 9.9}, {"r²SCAN_wavenumber_cm⁻¹": 388, "degeneracy": 2, "split_in_this_cell_into_cm⁻¹": [390, 385], "lies": "67% above the host's phonon bands", "motion": "H#1 moves across its bond to Sb#2: a bend, or wag.", "shares_of_its_kinetic_energy": {"H#1": 0.95}, "isotopes_in_r²SCAN": [{"change": "D in place of H at H#1", "wavenumber_cm⁻¹": 284, "shift_cm⁻¹": -103.7, "ratio_of_H's_to_D's": 1.365}], "note": "In a cell of 64 sites with one k-point it changed its shape, or by over 6%, so its value is less sure, and the methods aren't compared on it."}], "light_atoms_in_r²SCAN": [{"atom": "H#1", "neighbours_Å": {"Sb#2": 1.706}, "principal_axes": [{"axis": "-0.58 -0.57 -0.58", "force_constant_eV/Å²": 13.5, "own_wavenumber_cm⁻¹": 1906, "quartiles_cm⁻¹": [1910, 1910, 1910]}, {"axis": "-0.67 -0.07 0.74", "force_constant_eV/Å²": 0.54, "own_wavenumber_cm⁻¹": 382, "quartiles_cm⁻¹": [390, 390, 390]}, {"axis": "0.46 -0.82 0.34", "force_constant_eV/Å²": 0.53, "own_wavenumber_cm⁻¹": 377, "quartiles_cm⁻¹": [390, 390, 390]}], "harmonic_zero_point_energy_saved_by_D_meV": 48}], "bonds_by_method_with_64_sites_and_one_k_point_Å": {"H#1–Sb#2": {"r²SCAN": 1.712, "HSE06": 1.709, "PBEsol": 1.742, "RPBE": 1.735}}, "host_crystal": {"primitive_cell_Å": ["3.0663 -3.0663 0.0000", "-3.0662 0.0000 -3.0659", "3.0663 3.0663 0.0000"], "supercell_matrices": {"64 sites": [[2, 4, 2], [2, 0, 2], [2, 0, -2]]}}, "run_times": ["r²SCAN relaxation, force constants and local modes, in VASP, in the small cell, on a 2×2×2 k-mesh (64 atoms): 8,625 s on 32 vCPUs (AMD EPYC).", "r²SCAN relaxation and displacements, in VASP, in the small cell (64 atoms): 1,341 s on 16 vCPUs (AMD EPYC).", "HSE06 relaxation and displacements, in VASP, in the small cell (64 atoms): 2,571 s on 32 vCPUs (AMD EPYC).", "PBEsol relaxation and displacements, in VASP, in the small cell (64 atoms): 468 s on 16 vCPUs (Intel Xeon).", "RPBE relaxation and displacements, in VASP, in the small cell (64 atoms): 667 s on 16 vCPUs (AMD EPYC).", "r²SCAN single point at another spin, in VASP, in the small cell (64 atoms): 188 s on 32 vCPUs (Intel Xeon)."]}